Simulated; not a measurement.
{"formula": "Na5Cm4Si4O16F", "space_group": "I-4", "property": "magnetic ordering temperature, exchange couplings and magnons", "method": {"name": "r²SCAN fit to collinear orders' energies, with a classical Monte Carlo", "program": "The DFT code and UppASD 6.0.2", "known_error": "Our tests had too few crystals with such spins to give its error."}, "notes": ["These values belong to the calculated collinear order, which may well not be the real one, and another order would have others.", "The couplings are from the energies of collinear orders, with the relaxed crystal held. 13 runs were made, in cells of up to 60 atoms. The k-meshes have 12 to 24 points.", "The Curie–Weiss temperature is much rougher than an ordering temperature, and can have the wrong sign where couplings compete.", "With the same couplings, quantum spins S would have mean-field and Curie–Weiss temperatures (S + 1)/S times as large as these classical ones.", "The remaining notes are on the crystal's structure and ground state.", "Nearly all the compounds of Cm from which the hull is built are copies of like elements' compounds, so a missing competing phase is likelier than usual.", "The gap in r²SCAN is typically 20 to 30% too narrow, by our tests.", "With spin–orbit coupling a gap in r²SCAN is usually too narrow, so it needn't be nearer the real one than the gap without.", "r²SCAN can choose the wrong magnetic order, or give one to a crystal that really has none."], "caution": "Some of these results are doubtful; see the notes after them.", "values": {"neel_temperature_K": null}, "structure": {"cell": {"a": 11.861, "c": 5.48}, "sites": [["Na", "2a", 0, 0, 0], ["Na", "8g", 0.0886, 0.3941, 0.4847], ["Cm", "8g", 0.1169, 0.8161, 0.4781], ["Si", "8g", 0.1019, 0.2476, 0.9901], ["O", "8g", 0.0354, 0.214, 0.7405], ["O", "8g", 0.047, 0.1841, 0.2243], ["O", "8g", 0.1061, 0.3842, 0.0275], ["O", "8g", 0.2026, 0.7687, 0.0561], ["F", "2b", 0, 0, 0.5]], "relaxed_in": "r²SCAN", "starting_structure": "a guess, made by putting other elements into another crystal's structure, with its cell estimated from like compounds, by learned potentials and a fit to DFT's volumes"}, "ground_state": {"method": "r²SCAN", "program": "dft", "energy_above_hull_meV_per_atom": 0, "magnetic_order": "antiferromagnetic"}, "notes_on_the_results": {"notes": ["Because of the f moments of Cm, none of the figures below is given as a value.", "They are fitted to E = −Σ J e·e over pairs of unit vectors, so a positive J favours parallel spins. There are 7 couplings, out to 6.4 Å, which take in those of longer bonds. Of the couplings, 2 are too small to tell from none, and taken as none. The fit misses the energies by 0.00 meV per spin, where those energies span 5.3 meV per spin. The spins are Cm 7.0 μB, by the orders' net moments. Spin–orbit coupling is left out, and the functional describes the f moments of Cm badly, so what follows may be far from the truth.", "The chief couplings in meV, each with the first atom's number of such neighbours and how their spins lie: Cm–Cm −2.58 (2 at 3.66 Å, opposed), −0.02 (2 at 4.47 Å, parallel), −0.04 (2 at 5.48 Å, parallel), −0.01 (2 at 6.39 Å, opposed), 0.00 (2 at 6.39 Å, opposed).", "All of one atom's couplings add up to: Cm +5.06 meV. In such a sum each counts as positive where it favours this order. In the model, parallel spins lie 5.2 meV per spin above this order, with the structure held.", "Cooled in UppASD, the model ends in a spiral or canted state, 0.08 meV per spin below this order. That gain is 3.1% of the cooled state's energy. In that state the Cm–Cm pairs at 5.48 Å that are parallel in this order have a mean cosine of −0.96, and the Cm–Cm pairs at 6.39 Å that are opposed in this order have a mean cosine of +0.55.", "In a classical Monte Carlo (UppASD) it is disordered even at a twenty-fifth of the 20 K of mean field, so no ordering temperature or magnons are given. Its couplings of over a twentieth of the strongest join the spins only into small groups. The Curie–Weiss temperature is −21 K for these classical spins."]}, "run_times": {"this_property": ["r²SCAN single point, 12 runs (spin-polarised): from 19 s (30 atoms, 24 k-points) to 2.2 min (60 atoms, 12 k-points) on 16 vCPUs, summing to 11 min.", "r²SCAN single point (30 atoms, 24 k-points, spin-polarised): 61 s on 4 vCPUs (Intel Xeon).", "UppASD, classical Heisenberg Monte Carlo temperature scan with the model's ground state (4 spins and 20 couplings per cell, supercells of some thousands of spins): 22 s on 16 vCPUs (AMD EPYC).", "Together these used 3.1 vCPU-hours."]}}